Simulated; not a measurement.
{"material": "amorphous Ta₄₅Si₃₅Ti₁₀Y₁₀ oxide", "family": "silicate, aluminate and oxynitride glasses", "design": {"Al": 0, "Mg": 0, "Sr": 0, "La": 0, "Y": 10, "Sc": 0, "Ta": 45, "Ti": 10, "nitrogen": 0}, "nominal_atomic_percent": {"Ta": 14.17, "Si": 11.02, "Ti": 3.15, "Y": 3.15, "O": 68.5}, "method": "One small cell of this glass, which a learned potential quenched from the melt. r²SCAN in the DFT code relaxed the atoms without spin, in a cell whose volume the potential had set, and HSE06 was run on the result. A gap lies between a cell's highest filled and lowest empty levels at Γ, so tail and defect states count. The formation energy is from the elements' crystals and O₂ and N₂ molecules, with no correction. The quench is many orders of magnitude faster than any real melt's, and the glass has no hydrogen or pores, so a deposited film may be denser or lighter. This composition may crystallise or unmix when it is really melted.", "check_against_measurements": "None of these values has been checked against measurements.", "atoms_in_the_cell": {"O": 54, "Si": 8, "Ta": 11, "Ti": 3, "Y": 3}, "shows_crystalline_order": false, "formation_energy_ev_per_atom": -3.052, "r2scan_gap_ev": 3.651, "hse06_gap_ev": 4.874, "relaxation": {"converged": true, "steps": 14, "energy_change_ev": -0.43, "largest_force_left_ev_per_angstrom": 0.05}, "structure_from_the_learned_potential": {"cubic_cell_side_angstrom": 10.562, "positions_angstrom": {"O": [[5.635, 0.072, 8.687], [1.053, 3.72, 10.519], [1.86, 7.477, 7.302], [0.486, 7.107, 2.683], [1.701, 5.888, 9.587], [0.05, 0.656, 10.221], [5.981, 2.267, 7.475], [9.155, 0.826, 2.382], [4.836, 5.813, 4.934], [0.943, 1.517, 6.794], [2.548, 7.722, 4.842], [8.15, 4.389, 6.489], [8.357, 4.321, 1.955], [8.623, 6.546, 3.738], [7.941, 7.111, 6.238], [7.156, 7.193, 8.899], [9.768, 6.302, 8.109], [8.216, 2.157, 0.123], [0.183, 3.67, 8.148], [1.069, 9.616, 5.943], [3.654, 4.21, 9.817], [0.383, 4.504, 3.186], [9.402, 9.096, 1.151], [5.877, 2.653, 9.981], [6.276, 2.501, 2.293], [4.809, 9.922, 0.784], [9.975, 6.05, 0.583], [8.646, 9.048, 4.556], [4.827, 8.31, 2.951], [4.186, 1.024, 3.049], [4.128, 7.07, 9.586], [8.857, 1.311, 4.986], [6.229, 7.752, 0.86], [5.928, 5.077, 8.359], [3.056, 9.5, 8.95], [1.612, 9.751, 2.147], [8.416, 4.611, 9.376], [2.757, 4.465, 4.24], [5.155, 8.757, 5.835], [4.992, 3.134, 4.511], [2.55, 5.147, 1.594], [8.51, 1.499, 7.894], [3.287, 0.53, 5.984], [7.764, 10.356, 9.995], [1.501, 0.951, 4.162], [3.875, 4.045, 6.71], [10.488, 7.337, 5.455], [3.557, 1.824, 8.696], [1.279, 8.238, 10.293], [6.33, 0.895, 4.478], [6.104, 5.023, 0.617], [2.715, 1.006, 0.48], [6.875, 9.883, 2.446], [2.046, 2.749, 2.326]], "Si": [[1.709, 0.543, 5.743], [1.954, 4.255, 2.858], [5.744, 9.006, 1.747], [5.457, 1.925, 3.541], [4.112, 4.34, 5.124], [8.929, 7.51, 5.029], [1.303, 8.039, 5.89], [2.34, 4.738, 0.012]], "Ta": [[5.859, 6.499, 10.04], [4.783, 3.489, 8.351], [0.515, 8.432, 1.396], [7.172, 1.366, 9.12], [7.916, 5.788, 7.677], [4.022, 0.205, 9.805], [9.64, 5.623, 2.418], [10.26, 5.042, 9.404], [2.419, 0.929, 2.464], [4.397, 7.638, 4.645], [8.13, 0.131, 3.782]], "Ti": [[7.061, 3.434, 0.924], [2.45, 7.641, 9.003], [9.136, 0.369, 0.551]], "Y": [[5.255, 0.355, 6.455], [1.274, 1.948, 9.033], [9.539, 2.681, 6.465]]}}, "structure_relaxed_by_dft": {"cubic_cell_side_angstrom": 10.562, "positions_angstrom": {"O": [[5.541, 0.082, 8.696], [1.161, 3.744, 10.461], [1.73, 7.74, 7.388], [0.465, 7.086, 2.696], [1.666, 5.944, 9.505], [10.523, 0.594, 10.285], [5.923, 2.247, 7.438], [9.07, 0.805, 2.4], [4.952, 5.84, 4.995], [0.966, 1.492, 6.854], [2.56, 7.706, 4.948], [8.17, 4.285, 6.555], [8.404, 4.216, 1.959], [8.677, 6.406, 3.771], [7.963, 7.029, 6.237], [7.193, 7.146, 8.955], [9.801, 6.165, 8.059], [8.162, 2.073, 0.1], [10.546, 3.468, 8.266], [1.036, 9.709, 5.689], [3.742, 4.406, 9.78], [0.481, 4.433, 3.09], [9.48, 9.036, 1.204], [5.887, 2.685, 9.905], [6.203, 2.507, 2.202], [4.738, 9.926, 0.765], [9.988, 5.926, 0.6], [8.6, 8.938, 4.468], [4.682, 8.272, 2.911], [4.222, 0.947, 3.084], [4.14, 7.177, 9.318], [8.918, 1.082, 5.053], [6.064, 7.713, 0.822], [5.967, 5.056, 8.302], [2.889, 9.671, 8.925], [1.591, 9.869, 2.476], [8.378, 4.589, 9.422], [2.822, 4.708, 4.194], [5.248, 8.734, 5.742], [4.927, 3.167, 4.422], [2.56, 5.312, 1.512], [8.43, 1.391, 7.865], [3.311, 0.491, 6.026], [7.707, 10.282, 9.991], [1.601, 1.283, 4.233], [3.892, 4.046, 6.666], [10.49, 7.355, 5.469], [3.515, 1.909, 8.778], [1.597, 8.228, 0.053], [6.371, 0.988, 4.454], [6.18, 5.029, 0.544], [2.628, 0.988, 0.536], [6.794, 9.787, 2.462], [2.407, 2.904, 2.307]], "Si": [[1.738, 0.623, 5.733], [2.08, 4.395, 2.79], [5.636, 8.975, 1.73], [5.46, 1.955, 3.499], [4.146, 4.406, 5.106], [8.931, 7.443, 5.009], [1.265, 8.141, 5.895], [2.373, 4.833, 10.499]], "Ta": [[5.823, 6.488, 9.953], [4.793, 3.476, 8.336], [0.624, 8.529, 1.588], [7.135, 1.303, 9.128], [7.926, 5.714, 7.669], [3.949, 0.254, 9.82], [9.674, 5.524, 2.403], [10.218, 4.946, 9.418], [2.461, 1.044, 2.513], [4.388, 7.623, 4.636], [8.099, 0.074, 3.778]], "Ti": [[7.077, 3.458, 0.876], [2.425, 7.711, 9.059], [9.047, 0.254, 0.572]], "Y": [[5.286, 0.32, 6.438], [1.227, 1.871, 9.117], [9.524, 2.559, 6.474]]}}, "run_times": ["a learned potential's quench at 7 K/ps in LAMMPS, 4 melts to a run, 4 runs (397 to 400 atoms): 2,317 to 2,674 s each on 4 vCPUs (Intel Xeon).", "a learned potential's quench of 6 small cells in LAMMPS (79 atoms): 206 s on 4 vCPUs (AMD EPYC).", "r²SCAN relaxation, 6 runs (79 to 83 atoms): 44 to 163 s each on 16 vCPUs (AMD EPYC).", "r²SCAN single point, 6 runs (79 to 83 atoms): 7 to 12 s each on 16 vCPUs (AMD EPYC).", "HSE06 single point, 6 runs (79 to 83 atoms): 17 to 29 s each on 16 vCPUs (AMD EPYC)."]}